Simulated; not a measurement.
{"property": "how strain changes a point defect's energies", "host": "4H-SiC", "formula": "SiC", "defect": "Cr on a site of Si", "symbol": "Cr_Si", "method": "Plane-wave PAW DFT, in a supercell of 400 sites with one k-point at Γ, Gaussian smearing of 0.01 eV and no symmetry, at 0 K and without vibrations, dispersion or spin–orbit coupling. Each charge starts from its own lowest site, structure and spin, which a search of many sites, rebonded shapes and random moves had found in r²SCAN and HSE06, without strain. HSE06 relaxed the atoms to 0.005 eV/Å without strain, and to 0.01 at each strain of the series. DD-r²SCAN and r²SCAN each moved the atoms again, without strain. Each method has its own lattice and elastic constants, and its cutoff's middle is 390 eV in HSE06, 570 eV in DD-r²SCAN and 570 eV in r²SCAN. DD-r²SCAN is a dielectric-dependent global hybrid on r²SCAN, whose 15.1% of exact exchange is the inverse of r²SCAN's optical permittivity. G₀W₀ gives only the slope of the host's gap, on r²SCAN's orbitals and lattice and among 6×6×2 k-points. Each relaxed cell was searched for lower electronic states, with an open shell's net spin held. A strained one starts from the unstrained structure and magnetic order, so another form may come lower under strain. Dipoles come from the stress less the perfect supercell's, averaged over the defect's own symmetry. Charged formation energies have Kumagai and Oba's correction, with r²SCAN's static permittivity and its slope in the strain. Their dipoles take the band edge's own slope, in place of the program's estimated offset.", "known_error": "Against measurements, and as a share of their mean size, HSE06 missed the volumes of 12 dopants in Si, Ge, GaAs and diamond by 20% on average, the pressure shifts of 16 levels in Si, Ge, GaAs and InP by 19%, and the traceless dipoles of 6 defects in Si and diamond by 26%, with every clear sign right. Most of those levels' shifts are largely the band's own. No other host was checked, and so no oxide or nitride.", "definitions": "Strain and stress are positive in tension. The conventional cell's a lies along x and its b in the plane of x and y, and tensors are listed as xx, yy, zz, yz, xz and xy. The elastic dipole is minus the formation energy's slope in the strain, with the atoms' chemical potentials fixed. The relaxation volume is that energy's slope in the pressure, where 1 Å³ is 6.24 meV/GPa. It's the crystal's change of volume at a fixed number of sites. An atom's listed neighbours are only its nearest, and may leave out bonds that are over about a tenth longer. A charged defect's values depend on where its electrons go, and have the Fermi level tied to the valence band's top unless they name the conduction band. Where a strain splits either edge, dipoles and slopes take its mean, while the series takes the highest valence state and the lowest conduction one. Under biaxial strain the crystal is a film on the named plane with a free face, and under uniaxial stress a bar along the named direction with free sides, both by linear elasticity. Slopes are for the printed orientation under each equivalent plane or direction. The series takes at each sign the one that lowers the energy most, as if the defect could turn. Each charge is oriented and turned by itself, so the difference of two charges' printed slopes needn't be a level's. The values hold only for the printed form and its copies under the host's symmetry. Any form on an unlike site or along an unlike bond (basal instead of along c, or the reverse) wasn't strained, though it can lie close in energy and have slopes of the other sign.", "notes": ["By the search it can also take the charge -2, at which it wasn't strained."], "host_crystal": {"space_group": "P6_3mc", "a_b_c_Å": {"HSE06": [3.073, 3.073, 10.056], "DD-r²SCAN": [3.069, 3.069, 10.048], "r²SCAN": [3.078, 3.078, 10.077]}, "volume_per_atom_Å3": {"HSE06": 10.28, "DD-r²SCAN": 10.25, "r²SCAN": 10.33}, "bulk_modulus_GPa": {"HSE06": 233, "DD-r²SCAN": 235, "r²SCAN": 227}, "elastic_constants_in_HSE06_GPa": {"C11": 528, "C12": 115, "C13": 58, "C33": 577, "C44": 171, "C66": 207}, "band_gap_eV": {"HSE06": 3.15, "DD-r²SCAN": 3.51, "r²SCAN": 2.61}, "gap_under_pressure_meV_per_GPa": {"HSE06": 2.4, "DD-r²SCAN": 3.0, "r²SCAN": 2.3, "G₀W₀": 4.4}, "dipole_to_add_per_unit_charge_for_the_conduction_band_in_HSE06_eV": [-2.6, -2.6, 6.7, 0.0, 0.0, 0.0]}, "states": [{"charge": 1, "net_spin_μB": 1, "structure_in_HSE06": {"point_group_within_0.04_Å": "m", "in_words": "One Cr has 4 C at 1.89 Å, and lies on a site of Si, which in the perfect crystal has 4 neighbours at a mean 1.89 Å. The largest moments, in μB, are 1.14 on Cr.", "nearest_atoms_Å": ["Cr 0.00 0.00 0.00", "C 0.00 -1.79 -0.61", "C 0.00 0.00 1.89", "C 1.53 0.91 -0.64", "C -1.53 0.91 -0.64"]}, "Bader_charges_and_volumes_in_HSE06": "Cr +1.48 e and 8.7 Å³; the perfect host's C -2.87 e and 16.3 Å³; the perfect host's Si +2.87 e and 4.3 Å³", "elastic_dipole_eV": {"HSE06": [2.5, 3.7, -1.6, -0.2, 0.0, 0.0], "DD-r²SCAN": [2.7, 3.9, -1.3, -0.2, 0.0, 0.0], "r²SCAN": [3.6, 3.6, -1.1, 0.0, 0.0, 0.0]}, "relaxation_volume_Å3": {"HSE06": 1.0, "DD-r²SCAN": 1.2, "r²SCAN": 1.4}, "relaxation_volume_with_the_Fermi_level_at_the_conduction_band_Å3": {"HSE06": 1.4, "DD-r²SCAN": 1.7, "r²SCAN": 1.8}, "slopes_of_the_formation_energy": {"meV_per_%_of_biaxial_strain": {"(0 0 1)": {"HSE06": -65, "DD-r²SCAN": -69, "r²SCAN": -73}}, "meV_per_%_of_strain_under_uniaxial_stress": {"[1 0 0]": {"HSE06": -18, "DD-r²SCAN": -20, "r²SCAN": -29}, "[1 1 0], [0 1 0]": {"HSE06": -29, "DD-r²SCAN": -31, "r²SCAN": -29}}}}, {"charge": 0, "net_spin_μB": 2, "structure_in_HSE06": {"point_group_within_0.04_Å": "3m", "in_words": "One Cr has 4 C at 1.94 to 1.96 Å, and lies on a site of Si, which in the perfect crystal has 4 neighbours at a mean 1.88 Å. The largest moments, in μB, are 2.06 on Cr.", "nearest_atoms_Å": ["Cr 0.00 0.00 0.00", "C 0.00 -1.84 -0.61", "C -1.60 0.92 -0.61", "C 1.60 0.92 -0.61", "C 0.00 0.00 1.96"]}, "Bader_charges_and_volumes_in_HSE06": "Cr +1.47 e and 8.8 Å³", "elastic_dipole_eV": {"HSE06": [4.7, 4.7, 3.3, 0.0, 0.0, 0.0], "DD-r²SCAN": [4.9, 4.9, 3.4, 0.0, 0.0, 0.0], "r²SCAN": [4.7, 4.7, 3.2, 0.0, 0.0, 0.0]}, "relaxation_volume_Å3": {"HSE06": 2.9, "DD-r²SCAN": 3.0, "r²SCAN": 3.0}, "slopes_of_the_formation_energy": {"meV_per_%_of_biaxial_strain": {"(0 0 1)": {"HSE06": -88, "DD-r²SCAN": -92, "r²SCAN": -88}}, "meV_per_%_of_strain_under_uniaxial_stress": {"[1 0 0], [1 1 0], [0 1 0]": {"HSE06": -35, "DD-r²SCAN": -37, "r²SCAN": -35}}}}, {"charge": -1, "net_spin_μB": 3, "structure_in_HSE06": {"point_group_within_0.04_Å": "m", "in_words": "One Cr has 4 C at 2.00 to 2.02 Å, and lies on a site of Si, which in the perfect crystal has 4 neighbours at a mean 1.88 Å. The largest moments, in μB, are 2.66 on Cr.", "nearest_atoms_Å": ["Cr 0.00 0.00 0.00", "C 1.65 -0.95 -0.60", "C -1.64 -1.00 -0.60", "C 0.04 1.92 -0.60", "C 0.01 -0.01 2.02"]}, "Bader_charges_and_volumes_in_HSE06": "Cr +1.39 e and 9.4 Å³", "elastic_dipole_eV": {"HSE06": [6.4, 9.0, 6.8, 0.3, -0.5, 2.3], "DD-r²SCAN": [6.7, 9.5, 6.8, 0.3, -0.5, 2.4], "r²SCAN": [5.8, 8.1, 6.4, 0.3, -0.5, 2.0]}, "relaxation_volume_Å3": {"HSE06": 5.1, "DD-r²SCAN": 5.2, "r²SCAN": 4.8}, "relaxation_volume_with_the_Fermi_level_at_the_conduction_band_Å3": {"HSE06": 4.7, "DD-r²SCAN": 4.8, "r²SCAN": 4.4}, "slopes_of_the_formation_energy": {"meV_per_%_of_biaxial_strain": {"(0 0 1)": {"HSE06": -141, "DD-r²SCAN": -150, "r²SCAN": -128}}, "meV_per_%_of_strain_under_uniaxial_stress": {"[1 0 0], [0 1 0]": {"HSE06": -40, "DD-r²SCAN": -43, "r²SCAN": -37}, "[1 1 0]": {"HSE06": -88, "DD-r²SCAN": -93, "r²SCAN": -79}}}}], "levels": [{"transition": "(+1/0)", "notes": ["These charges' lowest forms are different centres, on unlike sites. So this level and its shifts hold only if the defect can move from one to the other.", "In r²SCAN it lies outside the gap."], "above_the_valence_band_eV": {"HSE06": 0.05, "DD-r²SCAN": 0.13, "r²SCAN": -0.02}, "growth_of_its_distance_from_the_valence_band_meV_per_GPa": {"HSE06": 12, "DD-r²SCAN": 11, "r²SCAN": 10}, "growth_of_its_distance_from_the_conduction_band_meV_per_GPa": {"HSE06": -9, "DD-r²SCAN": -8, "r²SCAN": -7}}, {"transition": "(0/-1)", "above_the_valence_band_eV": {"HSE06": 2.41, "DD-r²SCAN": 2.57, "r²SCAN": 2.23}, "growth_of_its_distance_from_the_valence_band_meV_per_GPa": {"HSE06": 14, "DD-r²SCAN": 14, "r²SCAN": 11}, "growth_of_its_distance_from_the_conduction_band_meV_per_GPa": {"HSE06": -11, "DD-r²SCAN": -11, "r²SCAN": -9}}], "agreement_of_the_methods": "Each of the defect's volumes and slopes has 3 methods. Of the 17 that aren't close to zero, they agree on every sign, and their range is a median 14% of the largest size. They agree on the order of the charges' volumes.", "series_in_HSE06": {"hydrostatic_pressure": {"volume_change_%": [-1.5, 0.0, 1.5], "pressure_GPa": [3.6, 0.0, -3.38], "band_gap_eV": [3.154, 3.146, 3.137], "charge_+1": {"change_in_formation_energy_meV": [23, 0, -23], "the_same_at_the_conduction_band_meV": [31, 0, -32], "mean_distance_from_Cr_to_its_4_nearest_C_Å": [1.882, 1.891, 1.9]}, "charge_0": {"change_in_formation_energy_meV": [64, 0, -63], "mean_distance_from_Cr_to_its_4_nearest_C_Å": [1.936, 1.946, 1.956]}, "charge_-1": {"change_in_formation_energy_meV": [112, 0, -110], "mean_distance_from_Cr_to_its_4_nearest_C_Å": [1.997, 2.008, 2.02]}, "(+1/0)_between_different_centres_above_the_valence_band_eV": [0.089, 0.048, 0.008], "(0/-1)_above_the_valence_band_eV": [2.462, 2.415, 2.367]}, "biaxial_strain_on_(0 0 1)": {"strain_%": [-2.0, -1.0, 0.0, 1.0, 2.0], "stress_GPa": [-13.71, -6.58, 0.0, 6.06, 11.62], "volume_change_per_unit_strain": 1.8, "band_gap_eV": [2.986, 3.073, 3.146, 3.145, 3.042], "rise_of_the_valence_top_beyond_its_mean_slope_meV": [14, 3, 0, 62, 158], "charge_+1": {"change_in_formation_energy_meV": [126, 64, 0, -8, 11], "the_same_at_the_conduction_band_meV": [-34, -9, 0, -9, -93], "mean_distance_from_Cr_to_its_4_nearest_C_Å": [1.87, 1.88, 1.891, 1.902, 1.914]}, "charge_0": {"change_in_formation_energy_meV": [161, 84, 0, -90, -186], "mean_distance_from_Cr_to_its_4_nearest_C_Å": [1.922, 1.934, 1.946, 1.959, 1.972]}, "charge_-1": {"change_in_formation_energy_meV": [246, 132, 0, -207, -453], "mean_distance_from_Cr_to_its_4_nearest_C_Å": [1.978, 1.993, 2.008, 2.024, 2.04]}, "(+1/0)_between_different_centres_above_the_valence_band_eV": [0.083, 0.068, 0.048, -0.035, -0.149], "notes": ["At +1% and +2%, (+1/0) lies in the valence band, so the charge +1 isn't stable in the gap there, though the supercell holds it."], "(0/-1)_above_the_valence_band_eV": [2.5, 2.463, 2.415, 2.298, 2.147]}, "uniaxial_stress_along_[1 0 0]_unless_another_is_named": {"strain_%": [-1.0, 0.0, 1.0], "stress_GPa": [-5.12, 0.0, 4.87], "volume_change_per_unit_strain": 0.71, "band_gap_eV": [3.04, 3.146, 3.068], "rise_of_the_valence_top_beyond_its_mean_slope_meV": [55, 0, 50], "charge_+1": {"direction": ["[1 0 0]", null, "[1 1 0]"], "change_in_formation_energy_meV": [69, 0, 16], "the_same_at_the_conduction_band_meV": [-37, 0, -62], "mean_distance_from_Cr_to_its_4_nearest_C_Å": [1.887, 1.891, 1.896]}, "charge_0": {"change_in_formation_energy_meV": [32, 0, -37], "mean_distance_from_Cr_to_its_4_nearest_C_Å": [1.941, 1.946, 1.951]}, "charge_-1": {"direction": ["[1 0 0]", null, "[1 1 0]"], "change_in_formation_energy_meV": [-31, 0, -140], "mean_distance_from_Cr_to_its_4_nearest_C_Å": [2.003, 2.008, 2.015]}, "(+1/0)_between_different_centres_above_the_valence_band_eV": [0.011, 0.048, -0.006], "notes": ["At +1%, (+1/0) lies in the valence band, so the charge +1 isn't stable in the gap there, though the supercell holds it."], "(0/-1)_above_the_valence_band_eV": [2.352, 2.415, 2.312]}}, "run_times": ["HSE06 relaxation and search for lower states of the perfect supercell, in the DFT code (400 atoms): 36 s on one H200.", "HSE06 relaxation and search for lower states, in the DFT code, 3 runs (400 atoms): 38 to 72 s each on one H200.", "HSE06 relaxations and searches for lower states under strain of the perfect supercell, in the DFT code, 3 runs (400 atoms): 63 to 113 s each on one H200.", "HSE06 relaxations and searches for lower states under strain of the perfect supercell, in the DFT code (400 atoms): 61 s on one H100.", "HSE06 relaxations and searches for lower states under strain, in the DFT code, 3 runs (400 atoms): 258 to 427 s each on one H200.", "DD-r²SCAN relaxation and search for lower states of the perfect supercell, in the DFT code (400 atoms): 55 s on one H200.", "DD-r²SCAN relaxation and search for lower states, in the DFT code, 3 runs (400 atoms): 57 to 118 s each on one H200.", "r²SCAN relaxation and search for lower states of the perfect supercell, in the DFT code (400 atoms): 135 s on 16 vCPUs (AMD EPYC).", "r²SCAN relaxation and search for lower states, in the DFT code, 3 runs (400 atoms): 330 to 448 s each on 16 vCPUs (AMD EPYC, Intel Xeon)."]}